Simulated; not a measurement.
{"material": "P4₂/mnm MoO₂(001) on Pnma GeS(001)", "family": "metals on semiconductors and insulators", "design": {"substrate": "GeS", "film": "MoO2 P4_2/mnm", "fit": 1}, "method": "One abrupt interface between two stoichiometric slabs in vacuum, at 0 K, with the film strained to the substrate. Each crystal was relaxed beforehand in r²SCAN+rVV10 in VASP. The learned potential PET-MAD ranked its faces and endings, and with D3 chose the arrangement, and but for a ferromagnet set the film's thinning and inner displacements and each slab's far face, which DFT holds as they are. r²SCAN+rVV10 in our DFT code (PAW, 480 eV, dipole correction) relaxed up to 6 Å on each side of the interface, and the same atoms of each slab alone, for up to three pairs of endings. The values are those of the pair with the highest work of separation less what its two cuts cost in the potential. Band edges are those of the unstrained bulk crystals in HSE06, plus any spin–orbit shift from r²SCAN in VASP, lined up by the atoms' potentials in each slab's middle, and followed to the interface along any field there.", "check_against_measurements": {"summary": "The barriers were compared with published measurements on 249 pairs, whatever face was measured and with a pair's two barriers related by its measured gap, and were 0.45 eV off for electrons and 0.53 for holes (root mean square), with the largest misses on wide gaps. Their differences between two substrates under one metal beat predicting none, though for electrons only narrowly without the gaps of over 5 eV, but those between two metals on one substrate didn't: they were 0.44 eV off against 0.38, though 70% of those measured at 0.2 eV or more had the right sign. The works were compared with those of 62 pairs, mostly from liquid drops on ceramics or glass and then raised by 28% (the median by which the solid metals' calculated surface energies exceed their liquids' measured surface tensions), and were 0.76 J/m² too high on average, most of all on nitrides, SiC and diamond, and their differences were worse than predicting none (1.04 against 0.54 J/m²). The dipole is unchecked. Where two metals' barriers were calculated to differ by 0.65 eV or more, the measured difference was typically a third of that, so a ranking of metals is the calculation's, and may not hold in real contacts. The 25 electron barriers that were calculated at 0.6 eV or less, with 1.5 eV or more for holes, were 0.5 eV too low on average. About a fifth of the library was added after this comparison: most of its magnets, ordered alloys and semimetals, every crystal of over 24 atoms, and those with Pr, Nd or a noble gas. Eleven electron barriers with those metals, seven of them Cr's, were then 0.77 eV off, or 0.43 without Cr on BN, which was 2.2 eV too low. Three more were stopped unfinished.", "properties": {"electron barrier": {"bar": "missed, with an error in a change of substrate of 0.63 eV, against a bar of 0.40 and 1.31 for predicting no change", "least_change_taken_as_resolved": "0.65 eV"}, "hole barrier": {"bar": "missed, with an error in a change of substrate of 0.80 eV, against a bar of 0.40 and 1.71 for predicting no change", "least_change_taken_as_resolved": "0.8 eV"}}, "failed": {"a barrier's change between two metals on one substrate": "an error of 0.44 eV, against a bar of 0.40 and 0.38 for predicting no change", "work of separation": "an error in a change of 1.04 J/m², against a bar of 0.45 and 0.54 for predicting no change"}}, "warnings": ["Nothing tests whether the two crystals would react, or whether this interface could be grown. Other faces, endings or oxygen contents can give very different values."], "caution": "Some of these results are doubtful; see the notes after them.", "substrate": {"formula": "GeS", "space_group": "Pnma", "lattice_lengths_A": [10.519, 3.602, 4.409], "face": "(001)", "cells_in_the_ending": 1, "outer_planes_before_relaxing": "Ge, S₂ at 1.6 Å, Ge at 2.2 Å", "hse06_gap_eV": 1.69, "spin_orbit_coupling_included": true, "bare_ionisation_energy_eV": 5.12, "bare_electron_affinity_eV": 3.43}, "film": {"formula": "MoO2", "space_group": "P4_2/mnm", "lattice_lengths_A": [4.912, 4.912, 2.706], "face": "(001)", "cells_in_the_ending": 1, "outer_planes_before_relaxing": "MoO₂, MoO₂ at 1.4 Å, MoO₂ at 2.7 Å", "bare_work_function_eV": 4.7}, "fit": "3 cells of MoO₂(001) on 2 of GeS(001), with [110] along [010], in 75.8 Å² and 161 atoms; the film is strained by +3.7% and +0.9% in the plane and −1.2% along its normal", "values": {"electron_barrier_eV": 1.36, "hole_barrier_eV": 0.32, "work_of_separation_J_per_m2": 0.77, "shortest_distance_across_A": 1.86, "interface_dipole_eV": -0.1}, "standard_errors": {}, "definitions": {"electron_barrier_eV": "The substrate's conduction edge less the Fermi level.", "hole_barrier_eV": "The Fermi level less the substrate's valence edge.", "work_of_separation_J_per_m2": "The energy to part the interface into two relaxed slabs, with the film still strained.", "shortest_distance_across_A": "The shortest distance between an atom of the substrate and one of the film.", "interface_dipole_eV": "How far joining raises the film's levels against the substrate's, from where a common vacuum level puts them."}, "search": ["the learned potential PET-MAD, with D3's dispersion, relaxed 32 placings, and has a work of separation of 0.70 J/m² for this one", "GeS ends, before relaxing and in one cell of its face, in Ge, S₂ at 1.6 Å, Ge at 2.2 Å", "MoO₂ ends, before relaxing and in one cell of its face, in MoO₂, MoO₂ at 1.4 Å, MoO₂ at 2.7 Å"], "other_endings": [], "bonding": "shortest distance across 1.86 Å (O–Ge, the film's atom first); contacts within 1.17 times their covalent radii and 0.7 Å of both atoms' shortest: O–Ge 2.6 per nm² at 1.86–1.88 Å, Mo–S 1.3 per nm² at 2.53 Å", "structure": {"cell_A": [[-7.204, 0.0, 0.0], [-3.602, -10.519, 0.0], [0.0, 0.0, 48.0]], "symbols": "Ge S S Ge Ge S S Ge Ge S S Ge Ge S S Ge Ge S S Ge Ge S S Ge Ge S S Ge Ge S S Ge Ge S S Ge Ge S S Ge Ge S S Ge Ge S S Ge Ge S S Ge Ge S S Ge Ge S S Ge Ge S S Ge Ge S S Ge Ge S S Ge Ge S S Ge Ge S S Ge Mo O O Mo O O Mo O O Mo O O Mo O O Mo O O Mo O O Mo O O Mo O O Mo O O Mo O O Mo O O Mo O O Mo O O Mo O O Mo O O Mo O O Mo O O Mo O O Mo O O Mo O O Mo O O Mo O O Mo O O Mo O O Mo O O Mo O O", "substrate_atoms": 80, "positions_from_the_learned_potential_A": [[-4.5, -10.05, 6.72], [-6.3, -9.04, 7.99], [-4.5, -1.59, 8.0], [-6.31, -6.6, 8.48], [-6.3, -1.27, 9.6], [-4.5, -6.89, 10.06], [-6.3, -3.63, 10.18], [-4.5, -9.26, 10.79], [-4.5, -3.94, 11.77], [-6.3, -8.91, 12.37], [-4.5, -1.59, 12.48], [-6.3, -6.56, 13.03], [-6.3, -1.3, 14.08], [-4.5, -6.85, 14.62], [-6.3, -3.66, 14.69], [-4.5, -9.22, 15.23], [-4.5, -3.96, 16.28], [-6.3, -8.92, 16.83], [-4.5, -1.59, 16.89], [-6.3, -6.56, 17.44], [-6.3, -1.3, 18.49], [-4.5, -6.85, 19.03], [-6.3, -3.66, 19.09], [-4.5, -9.22, 19.64], [-4.5, -3.96, 20.69], [-6.3, -8.92, 21.24], [-4.5, -1.59, 21.3], [-6.3, -6.56, 21.85], [-6.3, -1.3, 22.89], [-4.5, -6.85, 23.45], [-6.32, -3.65, 23.51], [-4.5, -9.21, 24.16], [-4.54, -3.96, 25.14], [-6.29, -8.94, 25.79], [-4.47, -1.54, 25.78], [-6.08, -6.62, 26.59], [-6.35, -1.27, 27.31], [-4.38, -7.31, 28.22], [-6.42, -3.66, 27.61], [-4.88, -4.06, 29.17], [-8.1, -10.05, 6.72], [-9.9, -9.04, 7.99], [-0.9, -1.59, 8.0], [-2.7, -6.6, 8.48], [-2.7, -1.27, 9.6], [-8.11, -6.89, 10.06], [-2.7, -3.63, 10.18], [-8.1, -9.26, 10.79], [-8.1, -3.94, 11.77], [-9.9, -8.91, 12.37], [-0.9, -1.59, 12.48], [-2.7, -6.56, 13.03], [-2.7, -1.3, 14.08], [-8.1, -6.85, 14.62], [-2.7, -3.66, 14.69], [-8.1, -9.22, 15.23], [-8.1, -3.96, 16.28], [-9.91, -8.92, 16.83], [-0.9, -1.59, 16.89], [-2.7, -6.56, 17.44], [-2.7, -1.3, 18.49], [-8.1, -6.85, 19.03], [-2.7, -3.66, 19.09], [-8.1, -9.22, 19.64], [-8.1, -3.96, 20.69], [-9.91, -8.92, 21.24], [-0.9, -1.59, 21.3], [-2.7, -6.56, 21.85], [-2.7, -1.3, 22.89], [-8.1, -6.85, 23.46], [-2.73, -3.65, 23.47], [-8.07, -9.2, 24.16], [-8.16, -4.01, 25.05], [-9.87, -8.97, 25.74], [-0.93, -1.64, 25.7], [-2.77, -6.67, 26.54], [-2.65, -1.36, 27.34], [-8.04, -6.87, 28.0], [-2.93, -3.81, 27.84], [-8.52, -4.93, 29.23], [-7.7, -9.75, 41.05], [-5.85, -9.74, 41.26], [-9.54, -9.75, 41.28], [-4.11, -9.75, 39.91], [-0.5, -1.18, 39.9], [-4.09, -7.8, 39.9], [-7.7, -9.75, 38.61], [-5.68, -9.74, 38.62], [-9.72, -9.76, 38.63], [-4.1, -9.75, 37.41], [-0.52, -1.21, 37.23], [-4.08, -7.76, 37.23], [-7.7, -9.75, 35.85], [-5.68, -9.71, 35.85], [-9.73, -9.78, 35.85], [-4.11, -9.74, 34.5], [-0.5, -1.21, 34.52], [-4.08, -7.76, 34.52], [-7.77, -9.75, 33.38], [-5.72, -9.73, 33.17], [-9.72, -9.75, 33.19], [-4.14, -9.73, 32.06], [-7.5, -1.11, 31.71], [-3.99, -7.84, 31.7], [-7.2, -9.77, 30.54], [-5.43, -9.78, 30.41], [-8.03, -9.93, 29.07], [-7.7, -2.73, 41.05], [-5.85, -2.73, 41.26], [-2.34, -2.73, 41.28], [-4.11, -2.73, 39.91], [-4.1, -4.69, 39.9], [-4.09, -0.78, 39.9], [-7.7, -2.74, 38.61], [-5.68, -2.73, 38.62], [-2.52, -2.75, 38.63], [-4.1, -2.74, 37.41], [-4.12, -4.72, 37.23], [-4.08, -0.75, 37.23], [-7.7, -2.73, 35.85], [-5.68, -2.7, 35.85], [-2.53, -2.77, 35.85], [-4.06, -2.77, 34.4], [-4.11, -4.75, 34.48], [-4.07, -0.79, 34.54], [-7.6, -2.7, 33.1], [-5.63, -2.68, 33.14], [-2.43, -2.71, 33.19], [-3.97, -2.7, 31.92], [-4.13, -4.68, 31.84], [-4.08, -0.62, 31.75], [-7.74, -2.81, 30.68], [-5.44, -2.77, 30.36], [-2.4, -2.66, 30.67], [-4.1, -6.24, 41.05], [-2.25, -6.23, 41.26], [-5.94, -6.24, 41.28], [-7.71, -6.24, 39.91], [-7.71, -8.19, 39.9], [-7.7, -4.29, 39.9], [-4.1, -6.24, 38.61], [-9.29, -6.23, 38.62], [-6.12, -6.26, 38.63], [-7.7, -6.24, 37.41], [-7.72, -8.23, 37.23], [-7.68, -4.26, 37.23], [-4.1, -6.24, 35.85], [-9.28, -6.2, 35.85], [-6.13, -6.28, 35.85], [-7.71, -6.21, 34.4], [-7.74, -8.18, 34.55], [-7.66, -4.23, 34.48], [-4.11, -6.27, 33.08], [-9.33, -6.26, 33.15], [-6.12, -6.34, 33.16], [-7.72, -6.29, 31.92], [-7.78, -8.37, 31.7], [-7.59, -4.31, 31.86], [-4.34, -6.17, 30.57], [-2.16, -6.01, 30.47], [-6.2, -6.34, 30.66]], "relaxed_positions_A": [[-4.5, -10.05, 6.72], [-6.3, -9.04, 7.99], [-4.5, -1.59, 8.0], [-6.31, -6.6, 8.48], [-6.3, -1.27, 9.6], [-4.5, -6.89, 10.06], [-6.3, -3.63, 10.18], [-4.5, -9.26, 10.79], [-4.5, -3.94, 11.77], [-6.3, -8.91, 12.37], [-4.5, -1.59, 12.48], [-6.3, -6.56, 13.03], [-6.3, -1.3, 14.08], [-4.5, -6.85, 14.62], [-6.3, -3.66, 14.69], [-4.5, -9.22, 15.23], [-4.5, -3.96, 16.28], [-6.3, -8.92, 16.83], [-4.5, -1.59, 16.89], [-6.3, -6.56, 17.44], [-6.3, -1.3, 18.49], [-4.5, -6.85, 19.03], [-6.3, -3.66, 19.09], [-4.5, -9.22, 19.64], [-4.5, -3.96, 20.69], [-6.3, -8.92, 21.24], [-4.5, -1.59, 21.3], [-6.3, -6.56, 21.85], [-6.3, -1.3, 22.89], [-4.5, -6.85, 23.44], [-6.32, -3.66, 23.5], [-4.5, -9.19, 24.13], [-4.53, -3.96, 25.11], [-6.29, -8.91, 25.76], [-4.47, -1.51, 25.7], [-6.07, -6.63, 26.59], [-6.34, -1.24, 27.24], [-4.36, -7.44, 28.24], [-6.44, -3.65, 27.55], [-4.9, -4.07, 29.1], [-8.1, -10.05, 6.72], [-9.9, -9.04, 7.99], [-0.9, -1.59, 8.0], [-2.7, -6.6, 8.48], [-2.7, -1.27, 9.6], [-8.11, -6.89, 10.06], [-2.7, -3.63, 10.18], [-8.1, -9.26, 10.79], [-8.1, -3.94, 11.77], [-9.9, -8.91, 12.37], [-0.9, -1.59, 12.48], [-2.7, -6.56, 13.03], [-2.7, -1.3, 14.08], [-8.1, -6.85, 14.62], [-2.7, -3.66, 14.69], [-8.1, -9.22, 15.23], [-8.1, -3.96, 16.28], [-9.91, -8.92, 16.83], [-0.9, -1.59, 16.89], [-2.7, -6.56, 17.44], [-2.7, -1.3, 18.49], [-8.1, -6.85, 19.03], [-2.7, -3.66, 19.09], [-8.1, -9.22, 19.64], [-8.1, -3.96, 20.69], [-9.91, -8.92, 21.24], [-0.9, -1.59, 21.3], [-2.7, -6.56, 21.85], [-2.7, -1.3, 22.89], [-8.1, -6.84, 23.46], [-2.73, -3.66, 23.47], [-8.06, -9.19, 24.11], [-8.15, -4.02, 25.02], [-9.86, -8.97, 25.7], [-0.92, -1.61, 25.63], [-2.78, -6.7, 26.52], [-2.64, -1.33, 27.25], [-8.04, -6.89, 27.98], [-2.95, -3.82, 27.77], [-8.55, -4.94, 29.16], [-7.72, -9.77, 40.98], [-5.87, -9.77, 41.2], [-9.56, -9.77, 41.22], [-4.12, -9.77, 39.85], [-0.52, -1.2, 39.84], [-4.11, -7.82, 39.84], [-7.72, -9.77, 38.54], [-5.7, -9.77, 38.56], [-9.74, -9.79, 38.56], [-4.11, -9.77, 37.35], [-0.53, -1.24, 37.17], [-4.1, -7.79, 37.17], [-7.71, -9.77, 35.79], [-5.69, -9.73, 35.79], [-9.74, -9.81, 35.79], [-4.12, -9.77, 34.45], [-0.51, -1.26, 34.42], [-4.09, -7.81, 34.45], [-7.78, -9.77, 33.35], [-5.73, -9.76, 33.14], [-9.73, -9.78, 33.14], [-4.16, -9.75, 32.0], [-7.57, -1.13, 31.67], [-4.01, -7.87, 31.72], [-7.22, -9.8, 30.53], [-5.45, -9.8, 30.35], [-8.02, -9.97, 29.06], [-7.72, -2.76, 40.98], [-5.87, -2.75, 41.2], [-2.35, -2.76, 41.22], [-4.12, -2.76, 39.85], [-4.12, -4.71, 39.84], [-4.11, -0.81, 39.84], [-7.72, -2.76, 38.54], [-5.7, -2.75, 38.56], [-2.53, -2.77, 38.56], [-4.11, -2.76, 37.35], [-4.13, -4.75, 37.17], [-4.1, -0.77, 37.17], [-7.71, -2.76, 35.79], [-5.69, -2.72, 35.79], [-2.54, -2.8, 35.79], [-4.06, -2.8, 34.34], [-4.12, -4.74, 34.44], [-4.09, -0.82, 34.48], [-7.62, -2.73, 33.06], [-5.64, -2.72, 33.07], [-2.45, -2.76, 33.12], [-4.0, -2.8, 31.87], [-4.14, -4.72, 31.84], [-4.06, -0.67, 31.69], [-7.74, -2.85, 30.62], [-5.49, -2.83, 30.35], [-2.39, -2.71, 30.61], [-4.11, -6.27, 40.98], [-2.26, -6.26, 41.2], [-5.96, -6.27, 41.22], [-7.72, -6.27, 39.85], [-7.72, -8.22, 39.84], [-7.71, -4.32, 39.84], [-4.11, -6.27, 38.54], [-9.3, -6.26, 38.56], [-6.13, -6.28, 38.56], [-7.72, -6.27, 37.35], [-7.73, -8.25, 37.17], [-7.7, -4.28, 37.17], [-4.11, -6.26, 35.79], [-9.29, -6.23, 35.79], [-6.14, -6.3, 35.79], [-7.72, -6.23, 34.36], [-7.77, -8.2, 34.48], [-7.66, -4.26, 34.42], [-4.12, -6.29, 33.13], [-9.33, -6.26, 33.11], [-6.13, -6.33, 33.12], [-7.74, -6.28, 31.9], [-7.76, -8.37, 31.63], [-7.64, -4.35, 31.83], [-4.34, -6.19, 30.44], [-2.26, -6.01, 30.41], [-6.13, -6.33, 30.61]], "largest_force_eV_per_A": 0.073}, "notes_on_the_results": {"known_limit": "Against measurements of liquid metals on crystals with a gap, this method's works of separation did worse than predicting no change. They are those of ideal, clean faces, and can be many times the measured ones, above all on diamond, SiC and nitrides. A slab of a rutile whose metal atoms tend to pair can relax into the paired form, as MoO₂'s did throughout in one case, and the output doesn't test for that.", "warnings": ["The interface has rearranged, moving an atom of O in MoO₂ by 2.2 Å. The work includes that, and another search could end elsewhere."]}, "run_times": ["structure search with the learned potential PET-MAD and D3 (161 atoms): 324 s on 16 vCPUs (Intel Xeon).", "r²SCAN+rVV10 potentials and edges of a bulk crystal in our DFT code (8 atoms): 6 s on 16 vCPUs (Intel Xeon).", "HSE06 band edges of a bulk crystal in our DFT code (8 atoms): 6 s on 16 vCPUs (AMD EPYC).", "r²SCAN+rVV10 relaxation of a slab in our DFT code, 3 runs (80 to 161 atoms): 117 to 982 s each on 16 vCPUs (AMD EPYC, Intel Xeon).", "r²SCAN+rVV10 single point of a slab in our DFT code (161 atoms): 278 s on 60 vCPUs (AMD EPYC).", "r²SCAN+rVV10 single point of a slab in our DFT code, 2 runs (80 to 81 atoms): 62 to 103 s each on 16 vCPUs (AMD EPYC)."]}